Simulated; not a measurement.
{"formula": "Fr5PaO5", "space_group": "C2/m", "property": "effective masses", "method": {"name": "r²SCAN+rVV10 without spin–orbit coupling or phonons, as the bare bands' conductivity masses, averaged over each edge's carriers at 300 K", "program": "The DFT code and BoltzTraP2 26.3.1", "known_error": "We have no test on f bands, whose masses depend strongly on the functional."}, "notes": ["A carrier's mass is the harmonic mean over directions.", "The distance to the next band is the least at one k-point, among the states within 0.1 eV of the edge.", "In reality an actinide's 5f bands are much changed by spin–orbit coupling and by correlation, which are left out, so the figures for any edge that is made of them are only a rough guide.", "Coordinates of k are in the reciprocal axes of the conventional cell.", "The remaining notes are on the crystal's structure and ground state.", "Nearly all the compounds of Fr from which the hull is built are copies of like elements' compounds, so a missing competing phase is likelier than usual.", "Few compounds of Pa have been made, so a missing competing phase is likelier than usual.", "Where empty 5f levels set the gap, that in r²SCAN+rVV10 can be far narrower than a hybrid functional's, and we haven't tested it against measurement.", "With spin–orbit coupling a gap in r²SCAN+rVV10 is usually too narrow, so it needn't be nearer the real one than the gap without."], "structure": {"cell": {"a": 13.644, "b": 5.449, "c": 8.295, "beta": 109.93}, "sites": [["Fr", "2a", 0, 0, 0], ["Fr", "4i", 0.3209, 0, 0.1865], ["Fr", "4i", 0.3329, 0, 0.6741], ["Pa", "2c", 0, 0, 0.5], ["O", "2d", 0, 0.5, 0.5], ["O", "4i", 0.1088, 0, 0.7497], ["O", "4i", 0.1225, 0, 0.3971]], "relaxed_in": "r²SCAN+rVV10", "starting_structure": "a guess, made by putting other elements into another crystal's structure, with its cell estimated from like compounds, by learned potentials and a fit to DFT's volumes"}, "values": {"electron_mass_mₑ": 0.48, "electron_masses_by_direction_mₑ": {"along b": 0.41, "at 9° from c": 0.5, "at 9° from the normal to the bc plane": 0.58}, "electron_density_of_states_mass_mₑ": 0.47, "effective_density_of_conduction_states_at_300_K_per_cm3": 8.1e+18, "conduction_bottom_at": "Γ", "distance_to_the_next_conduction_band_eV": 1.91, "hole_mass_mₑ": 2.1, "hole_masses_by_direction_mₑ": {"at 25° from the normal to the ab plane": 0.87, "along [10−1]": 6.9, "along b": 7.7}, "hole_density_of_states_mass_mₑ": 3.1, "effective_density_of_valence_states_at_300_K_per_cm3": 1.4e+20, "valence_top_at": "zone-boundary point k = (1, 0, 0)", "distance_to_the_next_valence_band_eV": 0.02}, "ground_state": {"method": "r²SCAN+rVV10", "program": "dft", "energy_above_hull_meV_per_atom": 0, "magnetic_order": "none"}, "run_times": {"this_property": ["r²SCAN+rVV10 single point with band energies, 5 runs (11 atoms, 36 k-points): from 15 s (bands at 58 k-points) to 60 s (bands at 320 k-points) on 16 vCPUs, summing to 2.9 min.", "r²SCAN+rVV10 single point with band energies (11 atoms, 36 k-points, bands at 5 k-points): 43 s on 4 vCPUs (Intel Xeon).", "BoltzTraP2, band interpolation and Boltzmann transport (11 atoms, 5 bands, 578 irreducible k-points): 28 s on 4 vCPUs (AMD EPYC).", "Together these used 51 vCPU-minutes."]}}